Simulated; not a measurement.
{"series": "O replaced by 2 Cl, on bare α-Al₂O₃(0001)", "what_changes": "the coverage", "about": "These values are gathered from the members' own records, and the series may have further members that aren't given here. A pair of members is compared in the methods that have both. The methods disagree on it if two put it in opposite orders, each by more than any stated margin, and it's otherwise too close to tell if one is within that margin. Signs are counted likewise. A percentage is null where the mean size is within the margin. Agreement between methods doesn't show that they're right.", "quantities": [{"quantity": "the mean energy of O(surface) + 2 HCl(g) → 2 Cl(surface) + H₂O(g), in eV", "methods_and_checks": ["r²SCAN+rVV10, on the lowest structures that a search on learned potentials and DFT's relaxations found. A mean or a change counts from the starting surface. RPBE, rev-vdW-DF2 and HSE06 are single points on the r²SCAN+rVV10 structures and lattice, and of those only rev-vdW-DF2 has dispersion. The cell keeps the untreated lattice, so a modified layer can be strained. Energies have no zero-point, thermal or spin–orbit terms, and none is a barrier. These values haven't been checked against measurements."], "members": [{"member": "0.7 per nm², or 1/7 for each (1×1) cell of the unreconstructed face", "note": "Back bonds broken in the cell, besides those of the atoms that were exchanged: 0. Added atoms that lie beneath a neighbour: 0. Atoms other than H, N, O, S and halogens that lie over 1.2 Å from the starting places that they best match: 1 Al (up to 1.5 Å). New bonds among the surface's own atoms: 1 Al–O.", "r²SCAN+rVV10": -1.67, "RPBE": -2.0, "rev-vdW-DF2": -1.69, "HSE06": -1.67}, {"member": "2.9 per nm², or 4/7 for each (1×1) cell of the unreconstructed face", "note": "Back bonds broken in the cell, besides those of the atoms that were exchanged: 5. Added atoms that lie beneath a neighbour: 0. Atoms other than H, N, O, S and halogens that lie over 1.2 Å from the starting places that they best match: 5 Al (up to 3.7 Å; 1 lifted by over 1.5 Å, and at most 2.2). New bonds among the surface's own atoms: 9 Al–O.", "r²SCAN+rVV10": -1.69, "RPBE": -1.64, "rev-vdW-DF2": -1.63, "HSE06": -1.61}, {"member": "5.1 per nm², or 1 for each (1×1) cell of the unreconstructed face", "note": "Back bonds broken in the cell, besides those of the atoms that were exchanged: 4. Added atoms that lie beneath a neighbour: 3. Atoms other than H, N, O, S and halogens that lie over 1.2 Å from the starting places that they best match: 6 Al (up to 5.8 Å; 1 lifted by over 1.5 Å, and at most 4.8). New bonds among the surface's own atoms: 7 Al–O.", "r²SCAN+rVV10": -0.9, "RPBE": -0.7, "rev-vdW-DF2": -0.85, "HSE06": -0.75}, {"member": "7.3 per nm², or 10/7 for each (1×1) cell of the unreconstructed face", "note": "Back bonds broken in the cell, besides those of the atoms that were exchanged: 5. Added atoms that lie beneath a neighbour: 6. Atoms other than H, N, O, S and halogens that lie over 1.2 Å from the starting places that they best match: 8 Al (up to 5.4 Å; 3 lifted by over 1.5 Å, and at most 4.9). With so many moved, another matching of the atoms could give far fewer broken and new bonds. New bonds among the surface's own atoms: 7 Al–O.", "r²SCAN+rVV10": -0.52, "RPBE": -0.29, "rev-vdW-DF2": -0.5, "HSE06": -0.36}], "agreement": {"margin": 0.03, "all methods": {"on_each_member's_sign": {"agree": 4, "disagree": 0}, "on_each_pair's_order": {"agree": 5, "disagree": 0, "too_close_to_tell": 1}}, "RPBE against r²SCAN+rVV10": {"on_each_member's_sign": {"agree": 4, "disagree": 0}, "on_each_pair's_order": {"agree": 5, "disagree": 0, "too_close_to_tell": 1}, "mean_difference": 0.0375, "mean_absolute_difference_as_percent_of_the_mean_size": 16.9, "mean_absolute_difference_in_changes_between_members_as_percent_of_their_mean_size": 42.8}, "rev-vdW-DF2 against r²SCAN+rVV10": {"on_each_member's_sign": {"agree": 4, "disagree": 0}, "on_each_pair's_order": {"agree": 5, "disagree": 0, "too_close_to_tell": 1}, "mean_difference": 0.0275, "mean_absolute_difference_as_percent_of_the_mean_size": 3.1, "mean_absolute_difference_in_changes_between_members_as_percent_of_their_mean_size": 6.3}, "HSE06 against r²SCAN+rVV10": {"on_each_member's_sign": {"agree": 4, "disagree": 0}, "on_each_pair's_order": {"agree": 5, "disagree": 0, "too_close_to_tell": 1}, "mean_difference": 0.0975, "mean_absolute_difference_as_percent_of_the_mean_size": 8.2, "mean_absolute_difference_in_changes_between_members_as_percent_of_their_mean_size": 12.9}}}, {"quantity": "the rise of the vacuum level over the slab's inside, in eV", "methods_and_checks": ["r²SCAN+rVV10, on the lowest structures that a search on learned potentials and DFT's relaxations found. A mean or a change counts from the starting surface. RPBE, rev-vdW-DF2 and HSE06 are single points on the r²SCAN+rVV10 structures and lattice, and of those only rev-vdW-DF2 has dispersion. The cell keeps the untreated lattice, so a modified layer can be strained. Energies have no zero-point, thermal or spin–orbit terms, and none is a barrier. These values haven't been checked against measurements. A rebuilt layer's shift of levels depends on the structure that its search ended in, which all the methods share. In 76 such layers a second search moved it by a mean 22% (0.24 eV) in r²SCAN+rVV10, and by up to 2 eV, with a change of sign. It moved 78 plain overlayers' shifts by a mean 4%, and seven of those by 0.05 to 0.5 eV."], "members": [{"member": "0.7 per nm², or 1/7 for each (1×1) cell of the unreconstructed face", "r²SCAN+rVV10": 1.26, "RPBE": 1.25, "rev-vdW-DF2": 1.21, "HSE06": 1.28}, {"member": "2.9 per nm², or 4/7 for each (1×1) cell of the unreconstructed face", "r²SCAN+rVV10": 2.08, "RPBE": 2.05, "rev-vdW-DF2": 1.94, "HSE06": 2.14}, {"member": "5.1 per nm², or 1 for each (1×1) cell of the unreconstructed face", "r²SCAN+rVV10": 3.25, "RPBE": 3.19, "rev-vdW-DF2": 3.06, "HSE06": 3.33}, {"member": "7.3 per nm², or 10/7 for each (1×1) cell of the unreconstructed face", "r²SCAN+rVV10": 3.62, "RPBE": 3.55, "rev-vdW-DF2": 3.41, "HSE06": 3.71}], "agreement": {"margin": 0.03, "all methods": {"on_each_member's_sign": {"agree": 4, "disagree": 0}, "on_each_pair's_order": {"agree": 6, "disagree": 0}}, "RPBE against r²SCAN+rVV10": {"on_each_member's_sign": {"agree": 4, "disagree": 0}, "on_each_pair's_order": {"agree": 6, "disagree": 0}, "mean_difference": -0.0425, "mean_absolute_difference_as_percent_of_the_mean_size": 1.7, "mean_absolute_difference_in_changes_between_members_as_percent_of_their_mean_size": 2.5}, "rev-vdW-DF2 against r²SCAN+rVV10": {"on_each_member's_sign": {"agree": 4, "disagree": 0}, "on_each_pair's_order": {"agree": 6, "disagree": 0}, "mean_difference": -0.148, "mean_absolute_difference_as_percent_of_the_mean_size": 5.8, "mean_absolute_difference_in_changes_between_members_as_percent_of_their_mean_size": 6.4}, "HSE06 against r²SCAN+rVV10": {"on_each_member's_sign": {"agree": 4, "disagree": 0}, "on_each_pair's_order": {"agree": 6, "disagree": 0}, "mean_difference": 0.0625, "mean_absolute_difference_as_percent_of_the_mean_size": 2.4, "mean_absolute_difference_in_changes_between_members_as_percent_of_their_mean_size": 2.8}}}, {"quantity": "the mean energy of O(surface) + 2 HCl(g) → 2 Cl(surface) + H₂O(g), with the RPA, in eV", "methods_and_checks": ["r²SCAN+rVV10, as for the other mean energy. The RPA is exact exchange and the random-phase approximation's correlation on PBEsol's orbitals, in the DFT code, as single points without spin on the r²SCAN+rVV10 structures, and rSE adds renormalised single excitations. The slabs have one shifted k-point, or 2×2 where that needed a large correction, and 10 Å or more of vacuum, and the response a cutoff of 200 eV, with the DFT code's own corrections for the mesh and that cutoff. A 2×2 mesh moved three such energies by at most 2%, and six with large corrections by 1 to 22% (about 0.02 eV at most). 400 eV moved three on Si(100) by about 1%. These values haven't been checked against measurements."], "members": [{"member": "0.7 per nm², or 1/7 for each (1×1) cell of the unreconstructed face", "r²SCAN+rVV10": -1.67, "RPA": -1.54, "RPA+rSE": -1.39}, {"member": "2.9 per nm², or 4/7 for each (1×1) cell of the unreconstructed face", "r²SCAN+rVV10": -1.69, "RPA": -1.55, "RPA+rSE": -1.46}, {"member": "5.1 per nm², or 1 for each (1×1) cell of the unreconstructed face", "r²SCAN+rVV10": -0.9, "RPA": -0.73, "RPA+rSE": -0.72}, {"member": "7.3 per nm², or 10/7 for each (1×1) cell of the unreconstructed face", "r²SCAN+rVV10": -0.52, "RPA": -0.36, "RPA+rSE": -0.38}], "agreement": {"margin": 0.03, "all methods": {"on_each_member's_sign": {"agree": 4, "disagree": 0}, "on_each_pair's_order": {"agree": 5, "disagree": 0, "too_close_to_tell": 1}}, "RPA against r²SCAN+rVV10": {"on_each_member's_sign": {"agree": 4, "disagree": 0}, "on_each_pair's_order": {"agree": 5, "disagree": 0, "too_close_to_tell": 1}, "mean_difference": 0.15, "mean_absolute_difference_as_percent_of_the_mean_size": 12.6, "mean_absolute_difference_in_changes_between_members_as_percent_of_their_mean_size": 3.3}, "RPA+rSE against r²SCAN+rVV10": {"on_each_member's_sign": {"agree": 4, "disagree": 0}, "on_each_pair's_order": {"agree": 5, "disagree": 0, "too_close_to_tell": 1}, "mean_difference": 0.208, "mean_absolute_difference_as_percent_of_the_mean_size": 17.4, "mean_absolute_difference_in_changes_between_members_as_percent_of_their_mean_size": 11.0}}}, {"quantity": "the energy to take off AlCl₃(g), in eV", "methods_and_checks": ["r²SCAN+rVV10. Each value is one local removal from the lowest structure that a search found, with ligands from within 5 Å. What stays behind was only relaxed, so a value is an upper bound, and can jump by several eV between members with the atom that was within reach and how well its hole heals. All the methods share those structures, so their agreement doesn't make such a jump a trend in etching. None has been checked against a measurement. RPBE, rev-vdW-DF2 and HSE06 are single points on the r²SCAN+rVV10 structures and lattice, and of those only rev-vdW-DF2 has dispersion. The cell keeps the untreated lattice, so a modified layer can be strained. Energies have no zero-point, thermal or spin–orbit terms, and none is a barrier."], "members": [{"member": "2.9 per nm², or 4/7 for each (1×1) cell of the unreconstructed face", "note": "Bonds cut: 3 Al–O and 4 Al–Cl. It had 2 of its 3 ligands, and took 1 from other atoms.", "r²SCAN+rVV10": 5.73, "RPBE": 3.56, "rev-vdW-DF2": 5.22, "HSE06": 4.75}, {"member": "5.1 per nm², or 1 for each (1×1) cell of the unreconstructed face", "note": "Bonds cut: 2 Al–Cl. It had 3 of its 3 ligands already.", "r²SCAN+rVV10": 1.38, "RPBE": 0.11, "rev-vdW-DF2": 1.2, "HSE06": 0.72}, {"member": "7.3 per nm², or 10/7 for each (1×1) cell of the unreconstructed face", "note": "Bonds cut: 2 Al–Cl. It had 3 of its 3 ligands already.", "r²SCAN+rVV10": 1.47, "RPBE": 0.35, "rev-vdW-DF2": 1.33, "HSE06": 0.82}], "agreement": {"margin": 0.03, "all methods": {"on_each_member's_sign": {"agree": 3, "disagree": 0}, "on_each_pair's_order": {"agree": 3, "disagree": 0}}, "RPBE against r²SCAN+rVV10": {"on_each_member's_sign": {"agree": 3, "disagree": 0}, "on_each_pair's_order": {"agree": 3, "disagree": 0}, "mean_difference": -1.52, "mean_absolute_difference_as_percent_of_the_mean_size": 53.1, "mean_absolute_difference_in_changes_between_members_as_percent_of_their_mean_size": 24.1}, "rev-vdW-DF2 against r²SCAN+rVV10": {"on_each_member's_sign": {"agree": 3, "disagree": 0}, "on_each_pair's_order": {"agree": 3, "disagree": 0}, "mean_difference": -0.277, "mean_absolute_difference_as_percent_of_the_mean_size": 9.7, "mean_absolute_difference_in_changes_between_members_as_percent_of_their_mean_size": 8.5}, "HSE06 against r²SCAN+rVV10": {"on_each_member's_sign": {"agree": 3, "disagree": 0}, "on_each_pair's_order": {"agree": 3, "disagree": 0}, "mean_difference": -0.763, "mean_absolute_difference_as_percent_of_the_mean_size": 26.7, "mean_absolute_difference_in_changes_between_members_as_percent_of_their_mean_size": 7.6}}}]}